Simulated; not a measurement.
{"formula": "AgHgAt2", "space_group": "P-1", "property": "Bader charges", "method": {"name": "r²SCAN+rVV10, with Bader's analysis of the density", "program": "our DFT code", "known_error": "In our tests on over 100 crystals, our DFT code's and VASP's mean charges of an element differed by 0.01 e in the median, and by about 0.3 e at most, in perchlorates, where our DFT code's match a calculation with all the electrons."}, "notes": ["Sites are numbered by element in the order of the structure's list, and are given only where an element's atoms differ by 0.05 e or more.", "A Bader charge is not an oxidation state: in a salt it's usually smaller, and in an alloy it also counts how the atoms share the space.", "Our own script averages the atoms' charges, and gives any maximum of the density on a bond between two like atoms of a non-metal or metalloid to those atoms.", "The values leave out spin–orbit coupling.", "The remaining notes are on the crystal's structure and ground state.", "Nearly all the compounds of At from which the hull is built are copies of like elements' compounds, so a missing competing phase is likelier than usual.", "Spin–orbit coupling, left out unless a result names it, is strong in At. In our r²SCAN tests it raised four astatides' formation energies by 0.2 eV per At atom, lowered KAtF₄'s by as much, and narrowed the astatides' gaps by up to 0.9 eV.", "The gap in r²SCAN+rVV10 is typically 20 to 30% too narrow, by our tests.", "With spin–orbit coupling a gap in r²SCAN+rVV10 is usually too narrow, so it needn't be nearer the real one than the gap without."], "values": {"mean_charges_e": {"Ag": 0.22, "Hg": 0.22, "At": -0.22}, "charges_of_unlike_sites_e": {"At1": -0.18, "At2": -0.26}, "mean_basin_volumes_Å3": {"Ag": 22.4, "Hg": 29.4, "At": 45.6}}, "structure": {"cell": {"a": 4.587, "b": 7.901, "c": 8.597, "alpha": 89.26, "beta": 74.57, "gamma": 72.55}, "sites": [["Ag", "2i", 0.1824, 0.1144, 0.0183], ["Hg", "2i", 0.3681, 0.8804, 0.5613], ["At", "2i", 0.049, 0.6356, 0.6893], ["At", "2i", 0.2809, 0.7686, 0.1691]], "relaxed_in": "r²SCAN+rVV10", "starting_structure": "a guess, made by putting other elements into another crystal's structure, with its cell estimated from like compounds, by learned potentials and a fit to DFT's volumes"}, "ground_state": {"method": "r²SCAN+rVV10", "program": "our DFT code", "energy_above_hull_meV_per_atom": 4, "magnetic_order": "none"}, "run_times": {"this_property": ["Our DFT code, r²SCAN+rVV10 single point with Bader charges (8 atoms, 160 k-points): 36 s on 16 vCPUs (Intel Xeon)."]}}